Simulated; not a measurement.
{"property": "nucleation of a metal on a surface: a small cluster", "metal": "Al", "atoms": 2, "substrate": "Si(100)-(2×1), with one H on each dimer atom", "series": ["Al clusters on Si(100)-(2×1), with one H on each dimer atom, by the number of atoms", "Clusters of 2 atoms on Si(100)-(2×1), with one H on each dimer atom, by the metal", "Clusters of 2 Al atoms, by the substrate"], "slab": "The slab was cut from the bulk crystal, with 7 atomic layers and an H-capped back. The lowest 2 layers and their H are held. Its cell has 80 atoms. This is the flat monohydride, whereas a wafer that was last cleaned in HF is rougher and richer in H.", "method": "Plane-wave PAW DFT, with a dipole correction, a 2×2 k-mesh shifted off Γ and 0.03 eV of Gaussian smearing, from which the energies are extrapolated to none. r²SCAN+rVV10 (cutoff 510 eV) chose the structures. PBEsol (510 eV) and rev-vdW-DF2 (510 eV) relaxed those again wherever they give a value, with no wider search. All are on r²SCAN+rVV10's lattice. HSE06+D3(BJ) (510 eV) gives single points on r²SCAN+rVV10's structures. In the DFT code each final energy had a search for lower electronic states with collinear spins, which doesn't try every magnetic order. There is no spin–orbit, zero-point or thermal term, and no vibrations were calculated. The free atom is in each method's lowest state, which needn't be the real atom's.", "search": "The learned potentials PET-MAD-S v1.6.0 and PET-OMat-S v1.0.0 (with D3) and a third one relaxed 486 random, grown and altered starts, some of them as deep as the lone adatom, and any that split or came within 4.3 Å of its periodic image was dropped. r²SCAN+rVV10 at 450 eV on a 1×1 k-mesh shifted off Γ began to relax 12 of their low structures, and went on with 4, of which 2 had the full settings. A potential also chose some of the relaxations' steps, but every structure here ends on DFT's own forces (at most 0.06 eV/Å, or 0.08 in the other relaxed methods). PBEsol's values for the lone adatom are from another structure, which another search had chosen, and which is 0.25 eV lower in that method. The lone adatom was relaxed from a structure that another search had found. In rev-vdW-DF2 the lone adatom is a lower one, at another site or spin than the one that is printed, from a separate search for its diffusion in the same cell. The clusters had no such search, so that is left out of the agreement on the binding's sign.", "definitions": "On the learned potentials most of this metal's clusters break bonds of this surface, so flat and heaped ones aren't compared. The energies are of the lowest structure that was met by relaxing clusters onto the surface, and include any reaction, so the binding against free atoms is only a lower bound. A positive binding is a gain.", "known_errors": "This method missed our own marks against measurements. In r²SCAN+rVV10, dimers' binding on metals had a median error of 47% (0.09 eV; always guessing the measured median gives 34%), too strong in 6 of 14, with the right sign in 10 of 11 changes over 0.1 eV. Lone atoms' binding, nearly all on metals, had a median error of 26% (0.53 eV; always guessing the measured median gives 15%), too strong in 21 of 26, with the right sign in 48 of 62 changes over 0.1 eV. Whether the flat cluster of six is the lower gave the observed wetting in 50 of 59 pairs, and wrongly said 'wets' in 9 and 'does not wet' in 0, while guessing that metals alone are wetted gets 50. No nitride, silica or passivated face was among these. A search of twice the effort from another seed, on 5 random pairs of this sort, ended over 0.1 eV lower for 3 of 10 structures and as much higher for 1 (by at most 0.6 eV, or 4% of that one's binding against free atoms).", "doubts": ["Some of these results are doubtful; see the notes after them."], "energies_eV": {"binding per atom, against lone adatoms": {"r²SCAN+rVV10": 0.66, "PBEsol": 0.46, "rev-vdW-DF2": 0.65, "HSE06+D3(BJ)": 0.68}, "energy per atom over the bulk metal": {"r²SCAN+rVV10": 1.69, "PBEsol": 1.58, "rev-vdW-DF2": 1.43}, "binding per atom, against free atoms": {"r²SCAN+rVV10": 2.05, "PBEsol": 2.23, "rev-vdW-DF2": 1.92, "HSE06+D3(BJ)": 2.08}}, "agreement_on_the_sign": {"binding per atom, against lone adatoms": "all 3 methods agree"}, "structures_in_r²SCAN+rVV10": {"surface_cell_ang": [[10.87, 0.0], [0.0, 10.87]], "lowest": {"shape": "a line", "distances_between_neighbours_ang": [2.6], "each_atom's_nearest_in_the_slab_ang": ["H 2.47, Si 2.69, Si 2.74, Si 2.96", "H 1.59, Si 2.48"], "heights_over_the_clean_slab's_highest_atom_but_H_ang": [1.47, 2.26], "slab_bonds_parted": {"H–Si": 1}, "largest_move_of_a_slab_atom_but_H_ang": 0.12, "bader_charge_e": 1.78, "atoms'_Hirshfeld_moments_muB": [0.0, 0.0], "moment_of_the_cell_muB": 0.0, "highest_filled_and_lowest_empty_level_on_the_mesh_from_the_vacuum_eV": [-4.92, -3.79], "binding_within_the_cluster_lifted_off_and_frozen_eV": 1.64, "binding_of_that_frozen_cluster_to_the_slab_eV": 2.46, "distance_to_its_periodic_image_ang": 8.6, "atoms_from_its_middle_ang": ["Al 0.37 -1.18 -0.39", "Al -0.37 1.18 0.39"], "nearest_slab_atoms_ang": ["H 0.26 2.26 1.38", "H -1.43 2.83 -0.46", "H -1.92 -2.12 -0.45", "Si 0.72 1.06 -1.84", "Si -0.28 -0.75 -3.02", "Si -1.04 2.69 -1.95", "Si -2.17 -1.64 -1.85"]}}, "states_in_HSE06+D3(BJ)": {"lowest": {"moment_of_the_cell_muB": 0.0, "highest_filled_and_lowest_empty_level_on_the_mesh_from_the_vacuum_eV": [-5.08, -3.6]}, "clean slab": {"band_edges_from_the_vacuum_on_a_2x2_mesh_through_Gamma_eV": [-5.43, -3.59]}}, "lone_adatom": {"binding_against_the_free_atom_eV": {"r²SCAN+rVV10": 1.39, "PBEsol": 1.77, "rev-vdW-DF2": 1.27, "HSE06+D3(BJ)": 1.4}, "in_r²SCAN+rVV10": {"each_atom's_nearest_in_the_slab_ang": ["H 1.60, Si 2.43"], "heights_over_the_clean_slab's_highest_atom_but_H_ang": [2.44], "slab_bonds_parted": {"H–Si": 1}, "largest_move_of_a_slab_atom_but_H_ang": 0.04, "bader_charge_e": 1.37, "atoms'_Hirshfeld_moments_muB": [0.7], "moment_of_the_cell_muB": 1.0, "highest_filled_and_lowest_empty_level_on_the_mesh_from_the_vacuum_eV": [-4.84, -3.53]}}, "free_atom's_unpaired_electrons": {"r²SCAN+rVV10": 1.0, "PBEsol": 1.0, "rev-vdW-DF2": 1.0, "HSE06+D3(BJ)": 1.0}, "bulk_metal_cohesive_energy_eV": {"r²SCAN+rVV10": 3.74, "PBEsol": 3.81, "rev-vdW-DF2": 3.35}, "clean_slab_in_r²SCAN+rVV10": {"band_edges_from_the_vacuum_on_a_2x2_mesh_through_Gamma_eV": [-5.19, -3.77]}, "notes_on_the_results": {"doubts": ["On the learned potentials, bonds of the slab parted under 69% of the clusters of four that were let down on it. Such structures are many, so a lower one may well have been missed, for the lone adatom too."]}, "run_times": ["relaxations with a learned potential, and not DFT, 3 runs (81 to 82 atoms): 5 to 18 s each on one shared H100.", "search for a cluster's structures on the learned potential PET-MAD-S v1.6.0, 2 runs (81 to 82 atoms): 234 to 521 s each on 8 vCPUs (AMD EPYC).", "search for a cluster's structures on the learned potential PET-OMat-S v1.0.0, 2 runs (81 to 82 atoms): 122 to 301 s each on 8 vCPUs (Intel Xeon).", "r²SCAN+rVV10 points of a first look at a cluster, in the DFT code, 9 runs (81 to 82 atoms): 45 to 235 s each on 8 vCPUs (AMD EPYC, Intel Xeon).", "r²SCAN+rVV10 points of a first look at a cluster (first steps chosen on PET-MAD-S v1.6.0, corrected to them), in the DFT code, 2 runs (81 to 82 atoms): 57 to 255 s each on 8 vCPUs (AMD EPYC, Intel Xeon).", "r²SCAN+rVV10 points of a first look at a cluster (first steps chosen on PET-OMat-S v1.0.0, corrected to them), in the DFT code, 5 runs (81 to 82 atoms): 60 to 233 s each on 8 vCPUs (AMD EPYC, Intel Xeon).", "r²SCAN+rVV10 points that relax a cluster, in the DFT code, 5 runs (81 to 82 atoms): 16 to 88 s each on 8 vCPUs (AMD EPYC, Intel Xeon).", "r²SCAN+rVV10 points that relax a cluster, with the search for lower states, in the DFT code, 2 runs (82 atoms): 156 to 379 s each on 16 vCPUs (AMD EPYC, Intel Xeon).", "search for a cluster's structures at the lone adatom's depth, on the learned potential PET-MAD-S v1.6.0 (82 atoms): 75 s on 16 vCPUs (AMD EPYC).", "search for a cluster's structures at the lone adatom's depth, on the learned potential PET-OMat-S v1.0.0 (82 atoms): 51 s on 16 vCPUs (AMD EPYC).", "r²SCAN+rVV10 points of a first look at a cluster (first steps chosen on PET-MAD-S v1.6.0, corrected to them), in the DFT code, 2 runs (82 atoms): 17 to 19 s each on one H100.", "r²SCAN+rVV10 points of a first look at a cluster (first steps chosen on PET-OMat-S v1.0.0, corrected to them), in the DFT code, 2 runs (82 atoms): 19 to 23 s each on one H100.", "PBEsol points that relax a cluster, with the search for lower states, in the DFT code (82 atoms): 118 s on 16 vCPUs (AMD EPYC 9755).", "rev-vdW-DF2 points that relax a cluster, with the search for lower states, in the DFT code (82 atoms): 136 s on 16 vCPUs (Intel Xeon).", "HSE06+D3(BJ) single point of a cluster on its slab, with the search for lower states, in the DFT code, 2 runs (81 to 82 atoms): 698 to 838 s each on 32 vCPUs (AMD EPYC 9755).", "r²SCAN+rVV10 single points of a cluster lifted off its slab, with the search for lower states, in the DFT code (2 atoms): 129 s on 8 vCPUs (AMD EPYC 9755).", "r²SCAN+rVV10 relaxation of a clean slab (80 atoms): 55 s on 16 vCPUs (AMD EPYC).", "test of whether clusters break a slab's bonds, on the learned potential PET-MAD-S v1.6.0 (84 atoms): 282 s on 4 vCPUs (AMD EPYC).", "test of whether clusters break a slab's bonds, on the learned potential PET-OMat-S v1.0.0 (84 atoms): 157 s on 4 vCPUs (AMD EPYC).", "drawing of a cluster's random starts, 5 runs (81 to 83 atoms): 2 to 3 s each on 4 vCPUs (AMD EPYC).", "r²SCAN+rVV10 points that relax a cluster (first steps chosen on PET-MAD-S v1.6.0, corrected to them), in the DFT code (81 atoms): 363 s on 8 vCPUs (AMD EPYC 9755).", "r²SCAN+rVV10 points that relax a cluster (first steps chosen on PET-OMat-S v1.0.0, corrected to them), in the DFT code, 2 runs (81 atoms): 86 to 133 s each on 8 vCPUs (Intel Xeon).", "r²SCAN+rVV10 points that relax a cluster, with the search for lower states (first steps chosen on PET-MAD-S v1.6.0, corrected to them), in the DFT code (81 atoms): 424 s on 16 vCPUs (Intel Xeon).", "PBEsol relaxation of a clean slab, 2 runs (80 atoms): 13 to 35 s each on 16 vCPUs (AMD EPYC).", "PBEsol points that relax a cluster, with the search for lower states (first steps chosen on PET-MAD-S v1.6.0, corrected to them), in the DFT code (81 atoms): 229 s on 16 vCPUs (Intel Xeon).", "rev-vdW-DF2 relaxation of a clean slab, 2 runs (80 atoms): 22 to 52 s each on 16 vCPUs (AMD EPYC).", "rev-vdW-DF2 points that relax a cluster, with the search for lower states (first steps chosen on PET-MAD-S v1.6.0, corrected to them), in the DFT code (81 atoms): 184 s on 16 vCPUs (Intel Xeon).", "r²SCAN+rVV10 points that relax a cluster, with the search for lower states, in the DFT code (81 atoms): 15 s on one H100.", "PBEsol points that relax a cluster, with the search for lower states, in the DFT code (81 atoms): 29 s on one H100.", "rev-vdW-DF2 points that relax a cluster, with the search for lower states, in the DFT code (81 atoms): 17 s on one H100.", "HSE06+D3(BJ) single point of a cluster on its slab, with the search for lower states, in the DFT code (81 atoms): 40 s on one H100.", "r²SCAN+rVV10 single point of a clean slab, with the search for lower states, in the DFT code (80 atoms): 62 s on 16 vCPUs (AMD EPYC).", "r²SCAN+rVV10 states of a free atom in the DFT code (1 atoms): 249 s on 8 vCPUs (AMD EPYC).", "r²SCAN+rVV10 relaxation of a bulk metal in the DFT code (1 atoms): 8 s on 8 vCPUs (AMD EPYC).", "r²SCAN+rVV10 single point of a clean slab, for its band edges, in the DFT code (80 atoms): 10 s on one H200.", "PBEsol single point of a clean slab, with the search for lower states, in the DFT code (80 atoms): 42 s on 16 vCPUs (AMD EPYC).", "PBEsol states of a free atom in the DFT code (1 atoms): 78 s on 8 vCPUs (AMD EPYC).", "PBEsol relaxation of a bulk metal in the DFT code (1 atoms): 6 s on 8 vCPUs (AMD EPYC).", "rev-vdW-DF2 single point of a clean slab, with the search for lower states, in the DFT code (80 atoms): 49 s on 16 vCPUs (AMD EPYC).", "rev-vdW-DF2 states of a free atom in the DFT code (1 atoms): 164 s on 8 vCPUs (AMD EPYC).", "rev-vdW-DF2 relaxation of a bulk metal in the DFT code (1 atoms): 9 s on 8 vCPUs (AMD EPYC).", "HSE06+D3(BJ) single point of a clean slab, with the search for lower states, in the DFT code (80 atoms): 26 s on one H200.", "HSE06+D3(BJ) states of a free atom in the DFT code (1 atoms): 80 s on 8 vCPUs (AMD EPYC).", "HSE06+D3(BJ) single point of a clean slab, for its band edges, in the DFT code (80 atoms): 11 s on one H100."]}